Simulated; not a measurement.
{"property": "local vibrational modes of a defect", "host": "α-Al₂O₃", "formula": "Al2O3", "defect": "N on a site of O paired with Zr on a site of Al", "symbol": "N_O–Zr_Al", "charge": "0", "space_group_of_the_host": "R-3c", "series": ["Local modes of N on a site of O paired with another defect, in α-Al₂O₃", "Local modes of N_O–Zr_Al in α-Al₂O₃, by charge", "Local modes of N_O–Zr_Al(0) across hosts"], "method": "Every value is calculated by DFT, and not measured, in the plane-wave PAW program VASP 6.6.1, and is in the meta-GGA r²SCAN unless it's under another method's name. The cell has 80 sites, on the lattice of r²SCAN in our DFT code, with one mean-value k-point, a cutoff of 500 eV and the PAW files Al, N_GW_new, O_GW_new and Zr_sv_GW. Each run began with a rough one in PBEsol. The form and spin that it starts from were the lowest at this charge in HSE06, in a search of many sites, shapes and spins in our DFT code, on an earlier build, in which this charge is stable for some Fermi levels. That leaves out states whose carrier spreads into the host's bands. Such a search misses a lower form in about 4% of cases. r²SCAN relaxed that start, and moved the light atom (N#1) by ±0.02 Å along three axes. The other force constants began as the perfect supercell's in r²SCAN, with guessed springs for new bonds. Those that a local mode needs were then calculated, by further moves along it, until at least 95% of it lay along calculated moves. That analysis is by our own code. To compare methods, the screened hybrid HSE06 and the GGAs PBEsol and RPBE were each set to relax the defect in that cell, and to move it there along the highest of those modes, up to three (only the highest of a degenerate set), allowing for a small change in their shape. All keep that one lattice. Each method's own would change its values. There is no dispersion term, spin–orbit coupling, temperature or zero-point expansion of the lattice.", "lab_check": "For modes of heavier atoms, r²SCAN passed a check against 45 measured lines in semiconductors, with none in an oxide. It found no mode for one. Its harmonic values of the rest were 2.0% off on average and 9% at worst, and its changes between defects in one host were 8% off, with the right sign in 269 of the 270 that were over 3%. HSE06 was about 2% off, and PBEsol and RPBE 3 to 4% too low. Over both H and heavier atoms, 45 isotope shifts were 4.6% off. Most of the measured lines were read in abstracts, reviews and tables, and no mode in a gap of the host's bands was among them.", "known_error": "In 95 defects in oxides, nitrides and other crystals with wide gaps, a cell of about twice this size changed local modes by 0.5% on average and 2.6% at most, but for one that relaxed otherwise. A 2×2×2 k-mesh changed those of about 120 defects by 0.2% on average and 3% at most. Harder PAW files at 950 eV changed 115 defects' modes by 0.5% on average and 7% at most. Moving every atom changed three defects' by at most 0.2%. A mode near a band's edge can count as local in one cell and not in another, and one can be missed if it's weakly localised, above all in a gap, or if it lies mostly on a displaced neighbour. Under 1,000 cm⁻¹ HSE06's values, which come from its forces, are now and then rough. ", "definitions": "A local mode here lies outside the perfect crystal's phonon bands (over 1% above their top, or in a gap and 2.5% clear of them), and has at least 30% of its kinetic energy on the light atoms and their neighbours. The defect's other atoms may have modes of their own, which are given apart, and only where they were calculated and lie over 2% above the bands. The point group is that of the atoms within about 3 Å of the defect, to 0.05 Å. Modes that it makes degenerate are given as one, at their mean, since the cell's shape and its k-points can split them, and can lower the point group too. Wavenumbers are harmonic unless they're called anharmonic, and are for each element's commonest isotope. Whether a mode shows in infrared absorption or Raman scattering isn't calculated. A light atom's force constants and own wavenumbers are with every other atom held, along its three principal axes, and aren't lines of a spectrum. Its quartiles are those of the wavenumbers among which its kinetic energy along that axis is shared once all atoms move. Inside the host's bands these are rough, since they rest mostly on the perfect crystal's force constants, and are no sharp lines. A small v is a vacancy.", "structure_in_r²SCAN": {"shape": "One Zr lies on a 6-fold site of Al, with 1 N at 1.91 Å and 5 O at 2.00 to 2.23 Å. One N lies on a 4-fold site of O, with 3 Al at 1.83 to 1.93 Å and 1 Zr at 1.91 Å. Those two atoms are 1.91 Å apart.", "point_group": "C1", "atoms_Å": {"N#1": "0.000 0.000 0.000", "Al#2": "0.595 1.516 0.838", "Al#3": "0.585 -1.230 1.311", "Zr#4": "-1.785 0.128 -0.663", "Al#5": "0.612 -1.255 -1.333"}, "largest_force_left_eV/Å": 0.005}, "electrons_in_r²SCAN": {"net_spin_μB": 0, "least_gap_within_one_spin_at_the_k_point_eV": 4.92, "energies_of_other_net_spins_above_it_unrelaxed_eV": {"2 μB": 5.02}}, "top_of_the_host's_phonon_bands_in_r²SCAN": "877 cm⁻¹, from the force constants of a perfect cell of 190 sites. Those lack the long-range field of the longest longitudinal optical waves, which may lie higher, or in a gap. Without that field a gap among the optical bands can also close, and a mode in it then isn't listed.", "local_modes": [{"r²SCAN_wavenumber_cm⁻¹": 976, "degeneracy": 1, "lies": "11% above the host's phonon bands", "motion": "It mainly stretches Zr#4–N#1.", "shares_of_its_kinetic_energy": {"N#1": 0.77, "Zr#4": 0.04}, "moves_for_a_longest_of_1": {"N#1": "0.86 0.00 0.51", "Al#2": "-0.05 -0.04 -0.05", "Al#3": "-0.04 0.02 -0.04", "Zr#4": "-0.08 0.01 -0.03", "Al#5": "-0.03 -0.02 -0.04"}, "changes_of_bonds_with_those_moves": {"N#1–Al#2": -0.58, "N#1–Al#3": -0.67, "N#1–Zr#4": 1.07, "N#1–Al#5": 0.11}, "direction_of_N#1's_move": "59° from the c axis", "isotopes_in_r²SCAN": [{"change": "¹⁵N in place of ¹⁴N at N#1", "wavenumber_cm⁻¹": 951, "shift_cm⁻¹": -25.1}], "by_method_cm⁻¹": {"r²SCAN": 976, "HSE06": 978, "PBEsol": 955, "RPBE": 966}, "methods'_range_as_%_of_their_mean": 2.4}], "light_atoms_in_r²SCAN": [{"atom": "N#1", "neighbours_Å": {"Al#2": 1.831, "Al#3": 1.89, "Zr#4": 1.909, "Al#5": 1.93}, "principal_axes": [{"axis": "-0.86 -0.01 -0.52", "force_constant_eV/Å²": 41.8, "own_wavenumber_cm⁻¹": 901, "quartiles_cm⁻¹": [980, 980, 980]}, {"axis": "-0.20 0.93 0.32", "force_constant_eV/Å²": 28.0, "own_wavenumber_cm⁻¹": 738, "quartiles_cm⁻¹": [620, 790, 870]}, {"axis": "0.48 0.38 -0.79", "force_constant_eV/Å²": 14.4, "own_wavenumber_cm⁻¹": 529, "quartiles_cm⁻¹": [380, 510, 630]}]}], "bonds_by_method_Å": {"mean from N#1 to Al#2 and Al#3": {"r²SCAN": 1.861, "HSE06": 1.861, "PBEsol": 1.863, "RPBE": 1.861}}, "host_crystal": {"primitive_cell_Å": ["-4.7596 0.0000 0.0000", "2.3798 -4.1219 0.0000", "-2.3798 1.3740 4.3321"], "supercell_matrices": {"80 sites": [[-2, -2, 0], [-2, 0, 0], [0, 0, -2]]}}, "run_times": ["r²SCAN relaxation, force constants and local modes, in VASP, in the small cell (80 atoms): 2,810 s on 16 vCPUs (AMD EPYC).", "HSE06 relaxation and displacements, in VASP, in the small cell (80 atoms): 1,286 s on 16 vCPUs (AMD EPYC).", "PBEsol relaxation and displacements, in VASP, in the small cell (80 atoms): 119 s on 16 vCPUs (AMD EPYC).", "RPBE relaxation and displacements, in VASP, in the small cell (80 atoms): 243 s on 16 vCPUs (AMD EPYC).", "r²SCAN single point at another spin, in VASP, in the small cell (80 atoms): 147 s on 16 vCPUs (AMD EPYC)."]}